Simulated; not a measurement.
{"formula": "Ba5Sb3Cl", "space_group": "P6_3/mcm", "property": "Bader charges", "method": {"name": "r²SCAN+rVV10, with Bader's analysis of the density", "program": "our DFT code", "known_error": "In our tests on over 100 crystals, our DFT code's and VASP's mean charges of an element differed by 0.01 e in the median, and by about 0.3 e at most, in perchlorates, where our DFT code's match a calculation with all the electrons."}, "notes": ["Sites are numbered by element in the order of the structure's list, and are given only where an element's atoms differ by 0.05 e or more.", "A Bader charge is not an oxidation state: in a salt it's usually smaller, and in an alloy it also counts how the atoms share the space.", "Our own script averages the atoms' charges, and gives any maximum of the density on a bond between two like atoms of a non-metal or metalloid to those atoms.", "The values leave out spin–orbit coupling.", "The remaining notes are on the crystal's structure and ground state.", "Without spin–orbit coupling, a narrow gap in r²SCAN+rVV10 of a compound of Sb, Te, Hg or Tl can be too wide as well as too narrow."], "values": {"mean_charges_e": {"Ba": 1.28, "Sb": -1.85, "Cl": -0.87}, "charges_of_unlike_sites_e": {"Ba1": 1.23, "Ba2": 1.32}, "mean_basin_volumes_Å3": {"Ba": 29.9, "Sb": 54.0, "Cl": 29.6}}, "structure": {"cell": {"a": 10.088, "c": 7.743}, "sites": [["Ba", "4d", "1/3", "2/3", 0], ["Ba", "6g", 0.2572, 0, 0.25], ["Sb", "6g", 0.6091, 0, 0.25], ["Cl", "2b", 0, 0, 0]], "relaxed_in": "r²SCAN+rVV10", "starting_structure": "a guess, made by putting other elements into another crystal's structure, and relaxing or resizing it with learned potentials"}, "ground_state": {"method": "r²SCAN+rVV10", "program": "our DFT code", "energy_above_hull_meV_per_atom": 0, "magnetic_order": "none"}, "run_times": {"this_property": ["Our DFT code, r²SCAN+rVV10 single point with Bader charges (18 atoms, 80 k-points): 65 s on 4 vCPUs (Intel Xeon)."]}}